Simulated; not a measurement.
{"series": "180° walls in monolayers of NbOI₂'s type, with Nb, Cl and X (Cl above, X below)", "what_changes": "the element X", "about": "These values are gathered from the members' own records, and the series may have further members that aren't given here. A pair of members is compared in the methods that have both. The methods disagree on it if two put it in opposite orders, each by more than any stated margin, and it's otherwise too close to tell if one is within that margin. Signs are counted likewise. A percentage is null where the mean size is within the margin. Agreement between methods doesn't show that they're right.", "quantities": [{"quantity": "the lower wall's energy in the wider stripes, in meV/Å", "methods_and_checks": ["Plane-wave PAW DFT in VASP, for free-standing layers with static nuclei, each in its method's own structure. Each layer's type of structure is assumed, and it may never have been made in that form. These walls weren't checked against measurements."], "members": [{"member": "NbOClBr (Cl above, Br below)", "r²SCAN+rVV10": 0.15, "PBEsol": 0.25, "LDA": 0.02}, {"member": "NbOClI (Cl above, I below)", "r²SCAN+rVV10": 0.02, "PBEsol": -0.03}], "agreement": {"margin": 0.1, "all methods": {"on_each_member's_sign": {"agree": 0, "disagree": 0, "too_close_to_tell": 2}, "on_each_pair's_order": {"agree": 1, "disagree": 0}}, "PBEsol against r²SCAN+rVV10": {"on_each_member's_sign": {"agree": 1, "disagree": 0, "too_close_to_tell": 1}, "on_each_pair's_order": {"agree": 1, "disagree": 0}, "mean_difference": 0.025, "mean_absolute_difference_as_percent_of_the_mean_size": null, "mean_absolute_difference_in_changes_between_members_as_percent_of_their_mean_size": 115.4}}}]}